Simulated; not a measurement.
{"series": "Wet etching by ClO⁻, as an oxidant, with 3 further water molecules: Si–SiH₃, with H or SiH₃ on the centre", "what_changes": "the number of SiH₃ groups on the centre", "about": "These values are gathered from the members' own records, and the series may have further members that aren't given here. A pair of members is compared in the methods that have both. The methods disagree on it if two put it in opposite orders, each by more than any stated margin, and it's otherwise too close to tell if one is within that margin. Signs are counted likewise. A percentage is null where the mean size is within the margin. Agreement between methods doesn't show that they're right.", "quantities": [{"quantity": "the free-energy barrier at 25 °C, in kJ/mol, as the largest rise from the separate reactants, their complex or an intermediate", "methods_and_checks": ["Each cluster is a free molecule, whose name gives the bond that breaks after a dash, or as atoms 1 and 2 of its SMILES, and one step's rate isn't a film's etch rate. The functionals' values are def2-TZVPD single points by PySCF 2.15.1, in SMD water unless another continuum is named, on B3LYP-D4's structures, which a learned potential proposed, and with B3LYP-D4's vibrations. Any CCSD(T) is Psi4 1.11's DLPNO, with MP2's correction to the basis limit and ωB97M-V's solvation. The separate reactants are the cluster alone, and the etchant with its waters, each at 1 mol/L but for water, which is pure. Every method's barrier is along the path whose top is the lowest found by ωB97M-V, though it may start from a minimum beside that path, and every method's highest free energy is on that same path, which needn't be the lowest by the other methods. These calculations missed their check against measurements. ωB97M-V's barriers are 13 kJ/mol (17%) off on average for molecules in water, and order 49 of 53 clearly different pairs rightly, but its differences are about as far off as the measured ones are large. Against films' etch rates it's 27 kJ/mol (30%) off for Si, Ge and their compounds, and 44 (54%) too low for metals' oxides. It orders only 24 of 35 clear pairs of films rightly, and wrongly makes nitride faster than silica in dilute HF, and Ge slower than Si in H₂O₂.", "The products' complex is the lowest oxidised form that was found, which may lie further steps beyond the last saddle.", "The search sought only the transfer of the oxidant's O, and not of its Cl, which may be much faster."], "members": [{"member": "SiH₂(SiH₃)–SiH₃", "note": "Oxidation in several steps.", "ωB97M-V": 60.1, "PBE0-D3(BJ)": 55.3, "LC-ωPBE-D3(BJ)": 81.4, "CCSD(T)": 63.4, "ωB97M-V in C-PCM": 59.1}, {"member": "SiH(SiH₃)₂–SiH₃", "note": "Oxidation in one step. Its record lists a doubt.", "ωB97M-V": 55.6, "PBE0-D3(BJ)": 52.1, "r²SCAN-D4": 37.8, "LC-ωPBE-D3(BJ)": 77.2, "CCSD(T)": 56.3, "ωB97M-V in C-PCM": 57.0}, {"member": "Si(SiH₃)₃–SiH₃", "note": "Oxidation in several steps.", "ωB97M-V": 53.7, "PBE0-D3(BJ)": 49.7, "r²SCAN-D4": 41.4, "LC-ωPBE-D3(BJ)": 74.1, "ωB97M-V in C-PCM": 52.0}]}, {"quantity": "the path's highest free energy above the separate reactants at 25 °C, in kJ/mol", "methods_and_checks": ["Each cluster is a free molecule, whose name gives the bond that breaks after a dash, or as atoms 1 and 2 of its SMILES, and one step's rate isn't a film's etch rate. The functionals' values are def2-TZVPD single points by PySCF 2.15.1, in SMD water unless another continuum is named, on B3LYP-D4's structures, which a learned potential proposed, and with B3LYP-D4's vibrations. Any CCSD(T) is Psi4 1.11's DLPNO, with MP2's correction to the basis limit and ωB97M-V's solvation. The separate reactants are the cluster alone, and the etchant with its waters, each at 1 mol/L but for water, which is pure. Every method's barrier is along the path whose top is the lowest found by ωB97M-V, though it may start from a minimum beside that path, and every method's highest free energy is on that same path, which needn't be the lowest by the other methods. These calculations missed their check against measurements. ωB97M-V's barriers are 13 kJ/mol (17%) off on average for molecules in water, and order 49 of 53 clearly different pairs rightly, but its differences are about as far off as the measured ones are large. Against films' etch rates it's 27 kJ/mol (30%) off for Si, Ge and their compounds, and 44 (54%) too low for metals' oxides. It orders only 24 of 35 clear pairs of films rightly, and wrongly makes nitride faster than silica in dilute HF, and Ge slower than Si in H₂O₂.", "The products' complex is the lowest oxidised form that was found, which may lie further steps beyond the last saddle.", "The search sought only the transfer of the oxidant's O, and not of its Cl, which may be much faster."], "members": [{"member": "SiH₂(SiH₃)–SiH₃", "ωB97M-V": 60.1, "PBE0-D3(BJ)": 55.3, "LC-ωPBE-D3(BJ)": 81.4, "CCSD(T)": 63.4, "ωB97M-V in C-PCM": 59.1}, {"member": "SiH(SiH₃)₂–SiH₃", "ωB97M-V": 55.6, "PBE0-D3(BJ)": 52.1, "r²SCAN-D4": 37.8, "LC-ωPBE-D3(BJ)": 77.2, "CCSD(T)": 56.3, "ωB97M-V in C-PCM": 57.0}, {"member": "Si(SiH₃)₃–SiH₃", "ωB97M-V": 53.7, "PBE0-D3(BJ)": 49.7, "r²SCAN-D4": 41.4, "LC-ωPBE-D3(BJ)": 74.1, "ωB97M-V in C-PCM": 52.0}]}]}